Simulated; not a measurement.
{"formula": "Sc5Sb2P", "space_group": "Pnma", "property": "magnetic ground state among collinear orders", "method": {"name": "r²SCAN", "program": "dft", "known_error": "On metals with no moment on V to Ni or in an f shell in our tests, it told rightly whether a magnet has a net moment or is an antiferromagnet in 4 of 7, gave moments to 7 of 18 that have no magnetic order, and made weak magnets' moments several times too large. Its competing phases and elements may have used any of our builds. Put on one zero, their energies agreed within 0.13 meV per atom in nine of ten, but about one magnetic run in fifty ended in another state."}, "notes": ["The values leave out spin–orbit coupling."], "values": {"magnetic_order": "none", "kind_of_order_is_decided_in_this_method": true, "net_moment_μB_per_formula_unit": 0.0}, "structure": {"cell": {"a": 11.174, "b": 8.357, "c": 7.393}, "sites": [["Sc", "4c", 0.0012, 0.25, 0.0399], ["Sc", "4c", 0.2064, 0.25, 0.3491], ["Sc", "4c", 0.2947, 0.25, 0.8703], ["Sc", "8d", 0.0635, 0.0518, 0.6845], ["Sb", "8d", 0.1728, 0.511, 0.0741], ["P", "4c", 0.4832, 0.25, 0.0756]], "relaxed_in": "r²SCAN", "starting_structure": "a guess, made by putting other elements into another crystal's structure, and relaxing or resizing it with learned potentials"}, "ground_state": {"method": "r²SCAN", "program": "dft", "energy_above_hull_meV_per_atom": 0}, "notes_on_the_results": {"notes": ["No lower state came from starting with parallel or opposed spins."]}}